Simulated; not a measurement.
{"material": "I-4 Ni₃P(100) on Fm-3m SnF₃(100)", "family": "metals on semiconductors and insulators", "design": {"substrate": "SnF3", "film": "Ni3P", "fit": 1}, "method": "One abrupt interface between two stoichiometric slabs in vacuum, at 0 K, with the film strained to the substrate. Indices are on the axes of each space group's standard setting. Each crystal was relaxed beforehand in r²SCAN+rVV10 in VASP. The learned potential PET-MAD ranked its faces and endings, and with D3 chose the arrangement, and but for magnetic metals and some other magnets set the film's thinning and inner displacements and each slab's far face, which DFT holds as they are. r²SCAN+rVV10 in our DFT code (PAW, 480 eV, dipole correction) relaxed up to 6 Å on each side of the interface, and the same atoms of each slab alone, for up to three pairs of endings. The values are those of the pair with the highest work of separation less the cost of its two cuts, which is the potential's less what the bare slabs gain in DFT. Band edges are those of the unstrained bulk crystals in HSE06, plus any spin–orbit shift from r²SCAN in VASP, lined up by the atoms' potentials in each slab's middle, and followed to the interface along any field there.", "check_against_measurements": {"summary": "The barriers were compared with published measurements on 249 pairs, whatever face was measured and with a pair's two barriers related by its measured gap, and were 0.45 eV off for electrons and 0.53 for holes (root mean square), with the largest misses on wide gaps. Their differences between two substrates under one metal beat predicting none, though for electrons only narrowly without the gaps of over 5 eV, but those between two metals on one substrate didn't: they were 0.44 eV off against 0.38, though 70% of those measured at 0.2 eV or more had the right sign. The works were compared with those of 62 pairs, mostly from liquid drops on ceramics or glass and then raised by 28% (the median by which the solid metals' calculated surface energies exceed their liquids' measured surface tensions), and were 0.76 J/m² too high on average, most of all on nitrides, SiC and diamond, and their differences were worse than predicting none (1.04 against 0.54 J/m²). The dipole is unchecked. Where two metals' barriers were calculated to differ by 0.65 eV or more, the measured difference was typically a third of that, so a ranking of metals is the calculation's, and may not hold in real contacts. The 25 electron barriers that were calculated at 0.6 eV or less, with 1.5 eV or more for holes, were 0.5 eV too low on average. About a fifth of the library was added after this comparison: most of its magnets, ordered alloys and semimetals, every crystal of over 24 atoms, and those with Pr, Nd or a noble gas. Eleven electron barriers with those metals, seven of them Cr's, were then 0.77 eV off, or 0.43 without Cr on BN, which was 2.2 eV too low. Three more were stopped unfinished.", "properties": {"electron barrier": {"bar": "missed, with an error in a change of substrate of 0.63 eV, against a bar of 0.40 and 1.31 for predicting no change", "least_change_taken_as_resolved": "0.65 eV"}, "hole barrier": {"bar": "missed, with an error in a change of substrate of 0.80 eV, against a bar of 0.40 and 1.71 for predicting no change", "least_change_taken_as_resolved": "0.8 eV"}}, "failed": {"a barrier's change between two metals on one substrate": "an error of 0.44 eV, against a bar of 0.40 and 0.38 for predicting no change", "work of separation": "an error in a change of 1.04 J/m², against a bar of 0.45 and 0.54 for predicting no change"}}, "known_limit": "Against measurements of liquid metals on crystals with a gap, this method's works of separation did worse than predicting no change. They are those of ideal, clean faces, and can be many times the measured ones, above all on diamond, SiC and nitrides. Our DFT code often warns that a k-mesh, which is shifted off Γ, lacks the crystal's symmetry. For 107 bulk crystals with that warning, the HSE06 gaps were within 0.1 eV of VASP's. Its effect on the slabs is untested.", "warnings": ["Nothing tests how far the two crystals would react in time, or whether this interface could be grown. Other faces, endings or oxygen contents can give very different values."], "caution": "Some of these results are doubtful; see the notes after them.", "substrate": {"formula": "SnF3", "space_group": "Fm-3m", "lattice_lengths_A": [8.683, 8.683, 8.683], "face": "(100)", "cells_in_the_ending": 1, "outer_planes_before_relaxing": "F, Sn₂F₄ at 2.0 Å", "on_the_relaxed_bare_face": "each element's outermost atom lies at a depth of 0.0 Å for F and 1.7 Å for Sn", "hse06_gap_eV": 3.97, "r2scan_rvv10_gap_without_spin_orbit_coupling_eV": 3.2, "spin_orbit_coupling_included": true, "bare_ionisation_energy_eV": 8.17, "bare_electron_affinity_eV": 4.2}, "film": {"formula": "Ni3P", "space_group": "I-4", "lattice_lengths_A": [8.844, 8.844, 4.317], "face": "(100)", "cells_in_the_ending": 1, "outer_planes_before_relaxing": "Ni₂, NiP at 0.7 Å, NiP at 1.3 Å, Ni₂ at 1.9 Å (the cut goes through a plane of Ni₃, and leaves it partly filled, with Ni₂)", "on_the_relaxed_bare_face": "each element's outermost atom lies at a depth of 0.0 Å for Ni and 0.3 Å for P", "note": "The lattice lengths are the unstrained crystal's, and the bare levels the strained film's.", "bare_work_function_eV": 4.74}, "fit": "2 cells of Ni₃P(100) on 2 of SnF₃(100), with [010] along [001], in 75.4 Å² and 176 atoms; the film is strained by +0.6% and −1.8% in the plane and +1.1% along its normal", "values": {"electron_barrier_eV": 1.17, "hole_barrier_eV": 2.8, "work_of_separation_J_per_m2": 0.61, "shortest_distance_across_A": 2.0, "interface_dipole_eV": -0.62}, "standard_errors": {"work_of_separation_J_per_m2": 0.05, "electron_barrier_eV": 0.02, "hole_barrier_eV": 0.02, "interface_dipole_eV": 0.08, "shortest_distance_across_A": 0.02}, "definitions": {"electron_barrier_eV": "The substrate's conduction edge less the Fermi level.", "hole_barrier_eV": "The Fermi level less the substrate's valence edge.", "work_of_separation_J_per_m2": "The energy to part the interface into two relaxed slabs, with the film still strained.", "shortest_distance_across_A": "The shortest distance between an atom of the substrate and one of the film.", "interface_dipole_eV": "How far joining raises the film's levels against the substrate's, from where a common vacuum level puts them.", "standard_errors": "Rough allowances for tied endings, a field in a slab, charge in r²SCAN's bands or a semimetal's gap on the k-mesh. They aren't statistical, and leave out the method's own error."}, "search": ["the learned potential PET-MAD, with D3's dispersion, relaxed 30 placings of 3 pairs of endings, and has a work of separation of 0.64 J/m² for this one", "SnF₃ ends, before relaxing and in one cell of its face, in F, Sn₂F₄ at 2.0 Å", "Ni₃P ends, before relaxing and in one cell of its face, in Ni₂, NiP at 0.7 Å, NiP at 1.3 Å, Ni₂ at 1.9 Å (the cut goes through a plane of Ni₃, and leaves it partly filled, with Ni₂)"], "other_endings": ["in the same DFT with Ni₃P ending in NiP, Ni at 0.4 Å, Ni₂ at 0.8 Å, Ni at 1.2 Å, which ranks 0.01 J/m² behind: electron barrier 1.12 eV, hole barrier 2.85 eV, dipole −0.47 eV and work of separation 0.51 J/m², with a bare work function of 4.85 eV for Ni₃P and Ni–F nearest across (its joined cell's furthest atom, of F, moved 2.01 Å; less sure, for a rearranged joined cell and a slab that may have changed form)", "in the same DFT with Ni₃P ending in Ni, NiP at 0.4 Å, Ni at 0.7 Å, NiP at 1.3 Å (the cut goes through a plane of Ni₂, and leaves it partly filled, with Ni), which ranks 0.02 J/m² behind: electron barrier 1.29 eV, hole barrier 2.68 eV, dipole −0.69 eV and work of separation 0.59 J/m², with a bare work function of 4.80 eV for Ni₃P and Ni–F nearest across (its joined cell's furthest atom, of F, moved 2.89 Å; less sure, for a rearranged joined cell and a slab that may have changed form)", "another pair of endings ties with the first, in this ranking or in the potential's alone, so its values could have come first"], "bonding": "shortest distance across 2.00 Å (Ni–F, the film's atom first); contacts within 1.17 times their covalent radii and 0.7 Å of both atoms' shortest: Ni–F 4.0 per nm² at 2.00–2.09 Å, Ni–Sn 2.7 per nm² at 2.60–2.81 Å", "structure": {"cell_A": [[6.14, 6.14, 0.0], [-6.14, 6.14, 0.0], [0.0, 0.0, 48.0]], "symbols": "F Sn Sn F F F F F F Sn Sn F F F F F F Sn Sn F F F F F F Sn Sn F F F F F F Sn Sn F F F F F F Sn Sn F F F F F F Sn Sn F F F F F F Sn Sn F F F F F F Sn Sn F F F F F F Sn Sn F F F F F Ni Ni P Ni Ni P Ni Ni Ni Ni P Ni Ni P Ni Ni Ni Ni P Ni Ni P Ni Ni Ni Ni P Ni Ni P Ni Ni Ni Ni P Ni Ni P Ni Ni Ni Ni P Ni Ni P Ni Ni Ni Ni P Ni Ni P Ni Ni Ni Ni P Ni Ni P Ni Ni Ni Ni P Ni Ni P Ni Ni Ni Ni P Ni Ni P Ni Ni Ni Ni P Ni Ni P Ni Ni Ni Ni P Ni Ni P Ni Ni", "substrate_atoms": 80, "positions_from_the_learned_potential_A": [[-0.05, 6.34, 7.09], [-0.01, 11.93, 8.92], [-3.06, 8.77, 8.77], [-1.42, 7.16, 9.42], [1.42, 4.4, 8.71], [-1.43, 10.53, 8.74], [-4.74, 7.17, 9.38], [0.01, 5.29, 10.84], [-3.07, 9.19, 10.91], [3.07, 3.07, 12.94], [-0.0, 6.14, 12.94], [1.67, 4.47, 12.94], [-1.67, 7.81, 12.94], [-4.47, 7.81, 12.94], [4.47, 4.47, 12.94], [3.07, 3.07, 14.93], [-0.0, 6.14, 15.3], [0.0, 0.0, 17.28], [3.07, 3.07, 17.28], [-1.4, 7.54, 17.28], [1.4, 4.74, 17.28], [4.74, 4.74, 17.28], [-4.74, 7.54, 17.28], [0.0, 0.0, 19.27], [3.07, 3.07, 19.64], [3.07, 3.07, 21.63], [0.0, 0.0, 21.63], [1.67, 4.47, 21.63], [-1.67, 7.81, 21.63], [1.67, 1.67, 21.63], [4.47, 4.47, 21.63], [-3.02, 9.21, 23.65], [-0.15, 11.28, 23.82], [6.06, 6.13, 25.5], [2.18, 2.84, 25.61], [-1.34, 6.75, 26.85], [0.84, 4.22, 24.62], [-1.16, 10.81, 26.29], [1.03, 1.39, 24.45], [0.13, 1.51, 26.81], [-0.05, 0.2, 7.09], [-0.01, 5.79, 8.92], [3.08, 8.77, 8.77], [4.72, 7.16, 9.42], [1.42, 10.54, 8.71], [-1.43, 4.39, 8.74], [1.4, 7.17, 9.38], [0.01, 11.43, 10.84], [3.07, 9.19, 10.91], [3.07, 9.21, 12.94], [6.14, 6.14, 12.94], [-4.47, 4.47, 12.94], [4.47, 7.81, 12.94], [1.67, 7.81, 12.94], [-1.67, 4.47, 12.94], [3.07, 9.21, 14.93], [6.14, 6.14, 15.3], [0.0, 6.14, 17.28], [3.07, 9.21, 17.28], [4.74, 7.54, 17.28], [1.4, 10.88, 17.28], [-1.4, 4.74, 17.28], [1.4, 7.54, 17.28], [0.0, 6.14, 19.27], [3.07, 9.21, 19.64], [-3.07, 3.07, 21.63], [0.0, 6.14, 21.63], [-4.47, 4.47, 21.63], [-1.67, 1.67, 21.63], [1.67, 7.81, 21.63], [-1.67, 4.47, 21.63], [3.03, 9.19, 23.62], [-1.15, 6.13, 24.0], [-0.31, 5.59, 25.67], [2.85, 8.68, 25.98], [4.35, 7.11, 25.11], [-4.57, 5.32, 26.12], [-1.54, 4.05, 25.93], [1.15, 6.9, 25.43], [0.85, 4.74, 27.09], [3.12, 7.43, 40.91], [0.49, 7.71, 40.7], [-0.96, 1.6, 40.78], [-2.09, 3.66, 40.49], [-0.36, 5.43, 39.95], [1.6, 4.37, 40.02], [1.87, 9.03, 39.48], [2.06, 6.34, 39.21], [0.23, 2.79, 39.32], [4.05, 8.18, 38.69], [-1.43, 4.2, 38.44], [0.01, 7.31, 38.27], [0.61, 4.76, 37.76], [3.74, 6.3, 37.69], [-0.23, 0.92, 37.34], [2.13, 7.73, 37.02], [1.52, 2.71, 36.86], [-1.08, 3.09, 36.54], [0.47, 6.34, 36.26], [2.48, 5.32, 36.1], [4.18, 6.98, 35.54], [3.14, 8.99, 35.42], [0.28, 4.43, 35.14], [0.6, 1.81, 34.84], [1.77, 7.33, 34.64], [2.44, 3.6, 34.34], [3.17, 5.71, 33.94], [-1.46, 2.73, 33.88], [2.16, 9.42, 33.36], [-0.85, 4.77, 33.28], [1.27, 5.49, 32.89], [0.6, 3.1, 32.59], [3.09, 7.36, 32.41], [0.45, 7.67, 32.12], [-1.03, 1.72, 31.78], [-2.1, 3.74, 31.66], [-0.46, 5.46, 31.13], [1.57, 4.38, 30.97], [1.8, 9.0, 30.71], [2.16, 6.41, 30.44], [0.27, 2.7, 30.18], [4.02, 8.18, 29.87], [-1.37, 4.14, 29.44], [0.12, 7.35, 29.54], [0.64, 4.94, 29.05], [3.71, 6.23, 28.79], [-0.28, 0.77, 28.7], [2.18, 7.7, 28.29], [0.05, 10.5, 40.91], [3.55, 4.64, 40.7], [-4.03, 4.67, 40.78], [-5.16, 6.73, 40.49], [-3.43, 8.5, 39.95], [-1.47, 7.44, 40.02], [4.94, 5.96, 39.48], [-1.01, 9.41, 39.21], [-2.84, 5.86, 39.32], [0.98, 11.25, 38.69], [-4.5, 7.27, 38.44], [3.08, 4.24, 38.27], [-2.46, 7.83, 37.76], [0.67, 9.37, 37.69], [-3.3, 3.99, 37.34], [-0.94, 10.8, 37.02], [-1.55, 5.78, 36.86], [-4.15, 6.16, 36.54], [-2.6, 9.41, 36.26], [-0.59, 8.39, 36.1], [1.11, 10.05, 35.54], [0.07, 12.06, 35.42], [-2.79, 7.5, 35.14], [-2.47, 4.88, 34.84], [-1.3, 10.4, 34.64], [-0.63, 6.67, 34.34], [0.1, 8.78, 33.94], [-4.53, 5.8, 33.88], [5.23, 6.35, 33.36], [-3.91, 7.84, 33.28], [-1.8, 8.56, 32.89], [-2.47, 6.18, 32.58], [0.02, 10.43, 32.42], [3.52, 4.6, 32.12], [-4.1, 4.79, 31.78], [-5.16, 6.81, 31.66], [-3.52, 8.52, 31.13], [-1.48, 7.45, 30.96], [4.88, 5.94, 30.71], [-0.92, 9.48, 30.44], [-2.81, 5.79, 30.16], [0.95, 11.24, 29.86], [-4.39, 7.22, 29.43], [3.14, 4.27, 29.55], [-2.4, 8.04, 29.0], [0.64, 9.3, 28.78], [-3.35, 3.87, 28.63], [-0.97, 10.65, 28.3]], "relaxed_positions_A": [[-0.05, 6.34, 7.09], [-0.01, 11.93, 8.92], [-3.06, 8.77, 8.77], [-1.42, 7.16, 9.42], [1.42, 4.4, 8.71], [-1.43, 10.53, 8.74], [-4.74, 7.17, 9.38], [0.01, 5.29, 10.84], [-3.07, 9.19, 10.91], [3.07, 3.07, 12.94], [0.0, 6.14, 12.94], [1.67, 4.47, 12.94], [-1.67, 7.81, 12.94], [-4.47, 7.81, 12.94], [4.47, 4.47, 12.94], [3.07, 3.07, 14.93], [0.0, 6.14, 15.3], [0.0, 0.0, 17.28], [3.07, 3.07, 17.28], [-1.4, 7.54, 17.28], [1.4, 4.74, 17.28], [4.74, 4.74, 17.28], [-4.74, 7.54, 17.28], [0.0, 0.0, 19.27], [3.07, 3.07, 19.64], [3.07, 3.07, 21.63], [0.0, 0.0, 21.63], [1.67, 4.47, 21.63], [-1.67, 7.81, 21.63], [1.67, 1.67, 21.63], [4.47, 4.47, 21.63], [-3.02, 9.2, 23.63], [-0.28, 11.47, 23.81], [6.02, 6.23, 25.54], [2.17, 2.89, 25.61], [-1.41, 6.78, 26.72], [0.87, 4.26, 24.59], [-1.15, 10.83, 26.26], [0.99, 1.46, 24.46], [0.19, 1.61, 26.83], [-0.05, 0.2, 7.09], [-0.01, 5.79, 8.92], [3.08, 8.77, 8.77], [4.72, 7.16, 9.42], [1.42, 10.54, 8.71], [-1.43, 4.39, 8.74], [1.4, 7.17, 9.38], [0.01, 11.43, 10.84], [3.07, 9.19, 10.91], [3.07, 9.21, 12.94], [6.14, 6.14, 12.94], [-4.47, 4.47, 12.94], [4.47, 7.81, 12.94], [1.67, 7.81, 12.94], [-1.67, 4.47, 12.94], [3.07, 9.21, 14.93], [6.14, 6.14, 15.3], [0.0, 6.14, 17.28], [3.07, 9.21, 17.28], [4.74, 7.54, 17.28], [1.4, 10.88, 17.28], [-1.4, 4.74, 17.28], [1.4, 7.54, 17.28], [0.0, 6.14, 19.27], [3.07, 9.21, 19.64], [-3.07, 3.07, 21.63], [0.0, 6.14, 21.63], [-4.47, 4.47, 21.63], [-1.67, 1.67, 21.63], [1.67, 7.81, 21.63], [-1.67, 4.47, 21.63], [3.05, 9.2, 23.59], [-1.07, 6.11, 23.89], [-0.3, 5.63, 25.62], [2.81, 8.83, 26.04], [4.31, 7.21, 25.26], [-4.59, 5.38, 26.04], [-1.52, 4.06, 25.84], [1.14, 6.94, 25.36], [0.83, 4.77, 27.06], [3.14, 7.42, 40.93], [0.5, 7.7, 40.72], [-0.95, 1.59, 40.8], [-2.07, 3.65, 40.51], [-0.34, 5.41, 39.97], [1.61, 4.36, 40.03], [1.88, 9.02, 39.5], [2.07, 6.33, 39.22], [0.25, 2.77, 39.34], [4.06, 8.17, 38.71], [-1.41, 4.19, 38.46], [0.02, 7.29, 38.28], [0.62, 4.74, 37.78], [3.75, 6.28, 37.71], [-0.22, 0.9, 37.35], [2.14, 7.72, 37.04], [1.53, 2.69, 36.88], [-1.07, 3.07, 36.56], [0.48, 6.33, 36.28], [2.49, 5.3, 36.12], [4.19, 6.96, 35.56], [3.15, 8.98, 35.44], [0.29, 4.42, 35.15], [0.61, 1.79, 34.85], [1.78, 7.32, 34.66], [2.46, 3.59, 34.36], [3.18, 5.7, 33.95], [-1.44, 2.72, 33.89], [2.17, 9.39, 33.37], [-0.84, 4.76, 33.3], [1.27, 5.49, 32.9], [0.61, 3.09, 32.59], [3.1, 7.33, 32.4], [0.47, 7.66, 32.12], [-1.01, 1.69, 31.79], [-2.08, 3.72, 31.69], [-0.46, 5.44, 31.12], [1.59, 4.38, 30.98], [1.82, 8.99, 30.7], [2.17, 6.4, 30.42], [0.3, 2.68, 30.18], [4.05, 8.18, 29.88], [-1.36, 4.12, 29.42], [0.11, 7.34, 29.53], [0.65, 4.93, 29.04], [3.72, 6.21, 28.76], [-0.25, 0.75, 28.69], [2.21, 7.71, 28.31], [0.07, 10.48, 40.93], [3.57, 4.63, 40.72], [-4.02, 4.66, 40.8], [-5.14, 6.71, 40.51], [-3.41, 8.48, 39.97], [-1.46, 7.43, 40.03], [4.95, 5.95, 39.5], [-1.0, 9.4, 39.22], [-2.82, 5.84, 39.34], [0.99, 11.24, 38.71], [-4.48, 7.26, 38.46], [3.09, 4.22, 38.28], [-2.45, 7.81, 37.78], [0.68, 9.35, 37.71], [-3.29, 3.97, 37.35], [-0.93, 10.79, 37.04], [-1.54, 5.76, 36.88], [-4.14, 6.14, 36.56], [-2.59, 9.4, 36.28], [-0.58, 8.37, 36.12], [1.12, 10.03, 35.56], [0.08, 12.05, 35.44], [-2.78, 7.49, 35.15], [-2.46, 4.86, 34.85], [-1.29, 10.39, 34.66], [-0.61, 6.66, 34.36], [0.11, 8.77, 33.95], [-4.51, 5.79, 33.89], [5.24, 6.32, 33.36], [-3.9, 7.82, 33.3], [-1.79, 8.55, 32.89], [-2.46, 6.16, 32.57], [0.03, 10.4, 32.41], [3.53, 4.59, 32.12], [-4.08, 4.76, 31.79], [-5.14, 6.78, 31.67], [-3.52, 8.5, 31.13], [-1.46, 7.45, 30.98], [4.9, 5.92, 30.69], [-0.91, 9.48, 30.41], [-2.79, 5.76, 30.15], [0.98, 11.22, 29.85], [-4.37, 7.2, 29.42], [3.15, 4.26, 29.54], [-2.39, 8.02, 29.01], [0.66, 9.28, 28.76], [-3.32, 3.86, 28.59], [-0.94, 10.65, 28.28]], "largest_force_eV_per_A": 0.055}, "notes_on_the_results": {"warnings": ["The joined cell has rearranged, moving an atom of F in SnF₃ by 2.0 Å, and another search could end elsewhere."]}, "run_times": ["structure search with the learned potential PET-MAD and D3 (176 atoms): 697 s on 16 vCPUs (AMD EPYC).", "r²SCAN+rVV10 potentials and edges of a bulk crystal in our DFT code (8 atoms): 5 s on 16 vCPUs (AMD EPYC).", "HSE06 band edges of a bulk crystal in our DFT code (8 atoms): 7 s on 16 vCPUs (AMD EPYC).", "r²SCAN+rVV10 relaxation of a slab in our DFT code, 7 runs (80 to 176 atoms): 86 to 1,210 s each on 16 vCPUs (Intel Xeon).", "r²SCAN+rVV10 single point of a slab in our DFT code, 3 runs (176 atoms): 176 to 343 s each on 60 vCPUs (Intel Xeon).", "r²SCAN+rVV10 single point of a slab in our DFT code, 4 runs (80 to 96 atoms): 112 to 400 s each on 16 vCPUs (Intel Xeon)."]}